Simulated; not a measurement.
{"formula": "BaRh4Se8", "space_group": "C2/m", "property": "Bader charges", "method": {"name": "r²SCAN, with Bader's analysis of the density", "program": "our DFT code", "known_error": "In our tests on over 100 crystals, our DFT code's and VASP's mean charges of an element differed by 0.01 e in the median, and by about 0.3 e at most, in perchlorates, where our DFT code's match a calculation with all the electrons."}, "notes": ["Sites are numbered by element in the order of the structure's list, and are given only where an element's atoms differ by 0.05 e or more.", "A Bader charge is not an oxidation state: in a salt it's usually smaller, and in an alloy it also counts how the atoms share the space.", "Our own script averages the atoms' charges, and gives any maximum of the density on a bond between two like atoms of a non-metal or metalloid to those atoms."], "values": {"mean_charges_e": {"Ba": 1.44, "Rh": 0.34, "Se": -0.35}, "charges_of_unlike_sites_e": {"Se1": -0.33, "Se2": -0.51, "Se3": -0.47, "Se4": -0.09}, "mean_basin_volumes_Å3": {"Ba": 26.9, "Rh": 15.7, "Se": 23.3}}, "structure": {"cell": {"a": 16.044, "b": 3.797, "c": 11.581, "beta": 128.58}, "sites": [["Ba", "2a", 0, 0, 0], ["Rh", "4i", 0.1329, 0, 0.4637], ["Rh", "4i", 0.3342, 0, 0.1779], ["Se", "4i", 0.0477, 0, 0.7647], ["Se", "4i", 0.2979, 0, 0.9316], ["Se", "4i", 0.3347, 0, 0.6532], ["Se", "4i", 0.3957, 0, 0.4296]], "relaxed_in": "r²SCAN", "starting_structure": "a guess, made by putting other elements into another crystal's structure, and relaxing or resizing it with learned potentials"}, "ground_state": {"method": "r²SCAN", "program": "our DFT code", "energy_above_hull_meV_per_atom": 0, "magnetic_order": "none"}, "notes_on_the_results": {"notes": ["The remaining notes are on the crystal's structure and ground state.", "At its size, the gap in r²SCAN is typically 20 to 40% too narrow, by our tests, and can be under half the real one."]}, "run_times": {"this_property": ["Our DFT code, r²SCAN single point with Bader charges (13 atoms, 160 k-points): 34 s on 4 vCPUs (AMD EPYC)."]}}